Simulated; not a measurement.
{"series": "Diffusion of H as an interstitial along grain boundaries of TaN (WC type)", "what_changes": "the boundary", "about": "These values are gathered from the members' own records, and the series may have further members that aren't given here. A pair of members is compared in the methods that have both. The methods disagree on it if two put it in opposite orders, each by more than any stated margin, and it's otherwise too close to tell if one is within that margin. Signs are counted likewise. A percentage is null where the mean size is within the margin. Agreement between methods doesn't show that they're right.", "quantities": [{"quantity": "migration barrier in the easiest direction, in eV", "methods_and_checks": ["r²SCAN forms and saddles in the DFT code, from a learned potential's search, with the other methods as single points on those structures, scaled to their own lattices. They're at 0 K, with one defect in a small periodic cell. Each migration barrier counts from the lowest state in its own cell, so a boundary that binds the mover can have a higher one than the crystal and still carry more. A migration barrier leaves out the cost of forming the defect. No antisites were sought. Too few measurements could be compared to pass or fail our migration barriers in conducting compounds. The mean error of r²SCAN was 1.56 eV for 3 loosely measured activation energies of guests in films of TiN (205% of their size, with all of ours too high). Such measurements disagree widely, and a film may have open gaps between its grains."], "members": [{"member": "(10-12) twin boundary", "r²SCAN": 0.65, "PBEsol": 0.54, "RPBE": 0.57}, {"member": "(10-11) twin boundary", "r²SCAN": 2.53, "PBEsol": 2.42, "RPBE": 2.29}, {"member": "Σ7 (21-30) twin boundary", "r²SCAN": 0.49, "PBEsol": 0.39, "RPBE": 0.43}, {"member": "(11-21) twin boundary", "r²SCAN": 1.03, "PBEsol": 0.77, "RPBE": 0.9}, {"member": "(11-22) twin boundary", "r²SCAN": 0.38, "PBEsol": 0.3, "RPBE": 0.35}], "agreement": {"margin": 0.05, "all methods": {"on_each_member's_sign": {"agree": 5, "disagree": 0}, "on_each_pair's_order": {"agree": 10, "disagree": 0}}, "PBEsol against r²SCAN": {"on_each_member's_sign": {"agree": 5, "disagree": 0}, "on_each_pair's_order": {"agree": 10, "disagree": 0}, "mean_difference": -0.132, "mean_absolute_difference_as_percent_of_the_mean_size": 13.0, "mean_absolute_difference_in_changes_between_members_as_percent_of_their_mean_size": 7.6}, "RPBE against r²SCAN": {"on_each_member's_sign": {"agree": 5, "disagree": 0}, "on_each_pair's_order": {"agree": 10, "disagree": 0}, "mean_difference": -0.108, "mean_absolute_difference_as_percent_of_the_mean_size": 10.6, "mean_absolute_difference_in_changes_between_members_as_percent_of_their_mean_size": 10.1}}}, {"quantity": "segregation energy of the lowest state, in eV (negative where it's bound)", "methods_and_checks": ["r²SCAN forms and saddles in the DFT code, from a learned potential's search, with the other methods as single points on those structures, scaled to their own lattices. They're at 0 K, with one defect in a small periodic cell. Each migration barrier counts from the lowest state in its own cell, so a boundary that binds the mover can have a higher one than the crystal and still carry more. A migration barrier leaves out the cost of forming the defect. No antisites were sought. Too few measurements could be compared to pass or fail our migration barriers in conducting compounds. The mean error of r²SCAN was 1.56 eV for 3 loosely measured activation energies of guests in films of TiN (205% of their size, with all of ours too high). Such measurements disagree widely, and a film may have open gaps between its grains."], "members": [{"member": "(10-12) twin boundary", "r²SCAN": -1.31, "PBEsol": -1.33, "RPBE": -1.22}, {"member": "(10-11) twin boundary", "r²SCAN": -1.18, "PBEsol": -1.19, "RPBE": -1.1}, {"member": "Σ7 (21-30) twin boundary", "r²SCAN": -1.38, "PBEsol": -1.32, "RPBE": -1.29}, {"member": "(11-21) twin boundary", "r²SCAN": -0.16, "PBEsol": -0.14, "RPBE": -0.18}, {"member": "(11-22) twin boundary", "r²SCAN": -1.51, "PBEsol": -1.49, "RPBE": -1.44}], "agreement": {"margin": 0.05, "all methods": {"on_each_member's_sign": {"agree": 5, "disagree": 0}, "on_each_pair's_order": {"agree": 9, "disagree": 0, "too_close_to_tell": 1}}, "PBEsol against r²SCAN": {"on_each_member's_sign": {"agree": 5, "disagree": 0}, "on_each_pair's_order": {"agree": 9, "disagree": 0, "too_close_to_tell": 1}, "mean_difference": 0.014, "mean_absolute_difference_as_percent_of_the_mean_size": 2.3, "mean_absolute_difference_in_changes_between_members_as_percent_of_their_mean_size": 6.6}, "RPBE against r²SCAN": {"on_each_member's_sign": {"agree": 5, "disagree": 0}, "on_each_pair's_order": {"agree": 10, "disagree": 0}, "mean_difference": 0.062, "mean_absolute_difference_as_percent_of_the_mean_size": 6.3, "mean_absolute_difference_in_changes_between_members_as_percent_of_their_mean_size": 8.3}}}, {"quantity": "migration barrier in the easiest direction less the perfect crystal's, in eV", "methods_and_checks": ["r²SCAN forms and saddles in the DFT code, from a learned potential's search, with the other methods as single points on those structures, scaled to their own lattices. They're at 0 K, with one defect in a small periodic cell. Each migration barrier counts from the lowest state in its own cell, so a boundary that binds the mover can have a higher one than the crystal and still carry more. A migration barrier leaves out the cost of forming the defect. No antisites were sought. Too few measurements could be compared to pass or fail our migration barriers in conducting compounds. The mean error of r²SCAN was 1.56 eV for 3 loosely measured activation energies of guests in films of TiN (205% of their size, with all of ours too high). Such measurements disagree widely, and a film may have open gaps between its grains."], "members": [{"member": "(10-12) twin boundary", "r²SCAN": -1.17, "PBEsol": -1.01, "RPBE": -1.09}, {"member": "(10-11) twin boundary", "r²SCAN": 0.71, "PBEsol": 0.87, "RPBE": 0.64}, {"member": "Σ7 (21-30) twin boundary", "r²SCAN": -1.32, "PBEsol": -1.16, "RPBE": -1.22}, {"member": "(11-21) twin boundary", "r²SCAN": -0.79, "PBEsol": -0.78, "RPBE": -0.75}, {"member": "(11-22) twin boundary", "r²SCAN": -1.44, "PBEsol": -1.25, "RPBE": -1.3}], "agreement": {"margin": 0.05, "all methods": {"on_each_member's_sign": {"agree": 5, "disagree": 0}, "on_each_pair's_order": {"agree": 10, "disagree": 0}}, "PBEsol against r²SCAN": {"on_each_member's_sign": {"agree": 5, "disagree": 0}, "on_each_pair's_order": {"agree": 10, "disagree": 0}, "mean_difference": 0.136, "mean_absolute_difference_as_percent_of_the_mean_size": 12.5, "mean_absolute_difference_in_changes_between_members_as_percent_of_their_mean_size": 7.5}, "RPBE against r²SCAN": {"on_each_member's_sign": {"agree": 5, "disagree": 0}, "on_each_pair's_order": {"agree": 10, "disagree": 0}, "mean_difference": 0.058, "mean_absolute_difference_as_percent_of_the_mean_size": 7.9, "mean_absolute_difference_in_changes_between_members_as_percent_of_their_mean_size": 9.9}}}, {"quantity": "activation energy of that mover's dilute flux in the easiest direction less the perfect crystal's, in eV (with the segregation energy counted)", "methods_and_checks": ["r²SCAN forms and saddles in the DFT code, from a learned potential's search, with the other methods as single points on those structures, scaled to their own lattices. They're at 0 K, with one defect in a small periodic cell. Each migration barrier counts from the lowest state in its own cell, so a boundary that binds the mover can have a higher one than the crystal and still carry more. A migration barrier leaves out the cost of forming the defect. No antisites were sought. Too few measurements could be compared to pass or fail our migration barriers in conducting compounds. The mean error of r²SCAN was 1.56 eV for 3 loosely measured activation energies of guests in films of TiN (205% of their size, with all of ours too high). Such measurements disagree widely, and a film may have open gaps between its grains."], "members": [{"member": "(10-12) twin boundary", "r²SCAN": -2.48, "PBEsol": -2.34, "RPBE": -2.3}, {"member": "(10-11) twin boundary", "r²SCAN": -0.47, "PBEsol": -0.32, "RPBE": -0.47}, {"member": "Σ7 (21-30) twin boundary", "r²SCAN": -2.7, "PBEsol": -2.48, "RPBE": -2.52}, {"member": "(11-21) twin boundary", "r²SCAN": -0.95, "PBEsol": -0.92, "RPBE": -0.93}, {"member": "(11-22) twin boundary", "r²SCAN": -2.95, "PBEsol": -2.74, "RPBE": -2.74}], "agreement": {"margin": 0.05, "all methods": {"on_each_member's_sign": {"agree": 5, "disagree": 0}, "on_each_pair's_order": {"agree": 10, "disagree": 0}}, "PBEsol against r²SCAN": {"on_each_member's_sign": {"agree": 5, "disagree": 0}, "on_each_pair's_order": {"agree": 10, "disagree": 0}, "mean_difference": 0.15, "mean_absolute_difference_as_percent_of_the_mean_size": 7.9, "mean_absolute_difference_in_changes_between_members_as_percent_of_their_mean_size": 6.7}, "RPBE against r²SCAN": {"on_each_member's_sign": {"agree": 5, "disagree": 0}, "on_each_pair's_order": {"agree": 10, "disagree": 0}, "mean_difference": 0.118, "mean_absolute_difference_as_percent_of_the_mean_size": 6.2, "mean_absolute_difference_in_changes_between_members_as_percent_of_their_mean_size": 8.6}}}]}